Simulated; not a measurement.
{"formula": "Zr5NiAs3", "space_group": "P6_3/mcm", "property": "orbital make-up of the electronic states", "method": {"name": "r²SCAN, with Löwdin's projections of the states", "program": "our DFT code", "known_error": "In our tests on 61 crystals, our DFT code and VASP agreed within 0.05 eV on a centre and 1 point on a share nine times in ten, but another choice of orbitals often changes a share by 10 to 60% of itself, and typically moves a centre by 0.1 eV, or by 0.3 for an early metal's d and 0.7 for a metal's p."}, "notes": ["Our DFT code projects the states on free atoms' orbitals, made orthogonal by Löwdin's method, and our own script averages over energy, so counts and shares are approximate.", "A shell's centre is the mean energy of the middle 80% of its filled states, over all its element's atoms, and its marks are the means around their 10% and 90% points. Its count includes its share of the bonds, so a formally empty shell has one too.", "Energies are from the Fermi level, and states are counted down to −12 eV, or −17 for Zr 4d, As 4s and As 4p. A shell may have gaps between its marks, so its centre is a mean and needn't be a level. Weight in a distant band can pull a mark far out, and the centre too.", "Densities of states are of both spins, and are converged to about 5%, except beside narrow peaks and in dips. Those at the Fermi level are averaged over about 0.1 eV, so beside a steep edge they take in its tail.", "The rest of the states lies in shells that aren't named, such as most elements' outer s, or in no orbital, as between the atoms. Most metals' empty p shells aren't projected on, so their neighbours' counts and shares take in part of that weight."], "structure": {"cell": {"a": 8.215, "c": 5.585}, "sites": [["Zr", "4d", "1/3", "2/3", 0], ["Zr", "6g", 0.2649, 0, 0.25], ["Ni", "2b", 0, 0, 0], ["As", "6g", 0.6152, 0, 0.25]], "relaxed_in": "r²SCAN", "starting_structure": "a guess, made by putting other elements into another crystal's structure, and relaxing or resizing it with learned potentials"}, "values": {"filled_shells": {"Zr 4d": {"electrons_per_atom": 3.2, "centre_eV": -2.29, "lower_mark_eV": -6.2, "upper_mark_eV": -0.3}, "Ni 3d": {"electrons_per_atom": 8.8, "centre_eV": -2.18, "lower_mark_eV": -3.3, "upper_mark_eV": -1.1}, "As 4s": {"electrons_per_atom": 1.5, "centre_eV": -11.8, "lower_mark_eV": -12.4, "upper_mark_eV": -9.8}, "As 4p": {"electrons_per_atom": 3.7, "centre_eV": -3.99, "lower_mark_eV": -5.6, "upper_mark_eV": -2.0}}, "states_at_the_fermi_level_per_eV_per_atom": 0.67, "mean_states_per_eV_per_atom_in_ranges_from_the_fermi_level": {"−1.5 to 0 eV": 0.7, "−0.3 to 0 eV": 0.73, "0 to 0.3 eV": 0.46, "0 to 1.5 eV": 0.48}, "shares_at_the_fermi_level_percent": {"Zr 4d": 74, "Ni 3d": 12, "As 4p": 5, "As 4s": 1, "the rest": 9}, "states_at_the_fermi_level_per_eV_per_atom_of_its_element": {"Zr 4d": 0.89, "Ni 3d": 0.72, "As 4s": 0.012, "As 4p": 0.097}}, "ground_state": {"method": "r²SCAN", "program": "our DFT code", "energy_above_hull_meV_per_atom": 82, "magnetic_order": "none"}, "notes_on_the_results": {"notes": ["Within 1.5 eV of the Fermi level the density of states, per eV and atom and averaged over about 0.1 eV, is highest (0.99) at −1.20 eV. Within 1.5 eV of the Fermi level it is lowest (0.38) at +0.25 eV."]}, "run_times": {"this_property": ["Our DFT code, r²SCAN single point with density of states (18 atoms, 175 k-points, 972-point k-mesh for the density of states): 61 s on 16 vCPUs (Intel Xeon)."]}}